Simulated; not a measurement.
{"material": "P4/nmm BiOF(001) on R3m MoS₂(0001)", "family": "junctions of semiconductors and insulators", "design": {"substrate": "MoS2 R3m", "film": "BiOF", "fit": 1}, "method": "One abrupt interface between two stoichiometric slabs in vacuum, at 0 K, with the film strained to the substrate. Indices are on the axes of each space group's standard setting. Each crystal was relaxed beforehand in r²SCAN+rVV10 in VASP. The learned potential PET-MAD ranked its faces and endings, and with D3 chose the arrangement, and but for magnetic metals and some other magnets set the film's thinning and inner displacements and each slab's far face, which DFT holds as they are. r²SCAN+rVV10 in our DFT code (PAW, 480 eV, dipole correction) relaxed up to 6 Å on each side of the interface, and the same atoms of each slab alone, for up to three pairs of endings. The values are those of the pair with the highest work of separation less the cost of its two cuts, which is the potential's less what the bare slabs gain in DFT. Band edges are those of the unstrained bulk crystals in HSE06, plus any spin–orbit shift, lined up by the atoms' potentials in each slab's middle, and followed to the interface along any field there. The spin–orbit shifts of BiOF are HSE06's own, on that build. They're how far the whole zone's edges move, against the mean potential, when the coupling is turned on. The spin–orbit shifts of MoS₂ are from r²SCAN in VASP.", "check_against_measurements": {"summary": "The valence offsets were compared with published measurements on 103 pairs, whatever face was measured, and the conduction offsets on 40, many of them derived from measured gaps. They were 0.91 and 0.93 eV off (root mean square). Half of the valence offsets were within 0.38 eV, but 19 missed by over 1 eV, and the worst by 3.9 eV. Sorted afterwards, those with a face that is said to be made neutral by a partly filled plane, or with a warning of a field, did no better than predicting no change, and those with a gap of over 6 eV were about 1.2 eV off. The work and the dipole are unchecked. About a fifth of the library was added after this comparison: most of its magnets, ordered alloys and semimetals, every crystal of over 24 atoms, and those with Pr, Nd or a noble gas.", "properties": {"valence offset": {"bar": "missed, with a mean error in a change of 0.92 eV, against a bar of 0.35 and 1.76 for predicting no change", "least_change_taken_as_resolved": "0.95 eV"}, "conduction offset": {"bar": "missed, with a mean error in a change of 0.70 eV, against a bar of 0.35 and 1.42 for predicting no change", "least_change_taken_as_resolved": "0.95 eV"}}}, "known_limit": "Our DFT code often warns that a k-mesh, which is shifted off Γ, lacks the crystal's symmetry. For 107 bulk crystals with that warning, the HSE06 gaps were within 0.1 eV of VASP's. Its effect on the slabs is untested.", "warnings": ["Nothing tests how far the two crystals would react in time, or whether this interface could be grown. Other faces, endings or oxygen contents can give very different values."], "caution": "Some of these results are doubtful; see the notes after them.", "substrate": {"formula": "MoS2", "space_group": "R3m", "lattice_lengths_A": [3.178, 3.178, 18.608], "face": "(0001)", "cells_in_the_ending": 1, "outer_planes_before_relaxing": "S, Mo at 1.6 Å", "on_the_relaxed_bare_face": "each element's outermost atom lies at a depth of 0.0 Å for S and 1.6 Å for Mo", "hse06_gap_eV": 1.41, "r2scan_rvv10_gap_without_spin_orbit_coupling_eV": 1.02, "spin_orbit_coupling_included": true, "bare_ionisation_energy_eV": 5.74, "bare_electron_affinity_eV": 4.33}, "film": {"formula": "BiOF", "space_group": "P4/nmm", "lattice_lengths_A": [3.729, 3.729, 6.179], "face": "(001)", "cells_in_the_ending": 1, "outer_planes_before_relaxing": "F, Bi at 0.8 Å, O₂ at 2.1 Å", "on_the_relaxed_bare_face": "each element's outermost atom lies at a depth of 0.0 Å for F, 0.9 Å for Bi and 2.1 Å for O", "note": "The lattice lengths are the unstrained crystal's, and the bare levels the strained film's.", "hse06_gap_eV": 4.09, "r2scan_rvv10_gap_without_spin_orbit_coupling_eV": 3.78, "spin_orbit_coupling_included": true, "bare_ionisation_energy_eV": 7.49, "bare_electron_affinity_eV": 3.41}, "fit": "3 cells of BiOF(001) on 5 of MoS₂(0001), with [110] along [10-10], in 43.7 Å² and 114 atoms; the film is strained by +4.4% and +0.4% in the plane and −2.2% along its normal", "values": {"valence_offset_eV": -1.62, "conduction_offset_eV": 1.06, "work_of_separation_J_per_m2": 0.37, "shortest_distance_across_A": 3.06, "interface_dipole_eV": 0.14, "alignment": "straddling (type I), with the lower conduction edge in MoS₂ and the higher valence edge in MoS₂"}, "standard_errors": {}, "definitions": {"valence_offset_eV": "The film's valence edge less the substrate's.", "conduction_offset_eV": "The film's conduction edge less the substrate's.", "work_of_separation_J_per_m2": "The energy to part the interface into two relaxed slabs, with the film still strained.", "shortest_distance_across_A": "The shortest distance between an atom of the substrate and one of the film.", "interface_dipole_eV": "How far joining raises the film's levels against the substrate's, from where a common vacuum level puts them."}, "search": ["the learned potential PET-MAD, with D3's dispersion, relaxed 32 placings, and has a work of separation of 0.37 J/m² for this one", "MoS₂ ends, before relaxing and in one cell of its face, in S, Mo at 1.6 Å", "BiOF ends, before relaxing and in one cell of its face, in F, Bi at 0.8 Å, O₂ at 2.1 Å"], "other_endings": [], "bonding": "shortest distance across 3.06 Å (F–S, the film's atom first); contacts within 1.17 times their covalent radii and 0.7 Å of both atoms' shortest: none", "structure": {"cell_A": [[0.0, 5.504, 0.0], [-7.944, -2.752, 0.0], [0.0, 0.0, 53.76]], "symbols": "S Mo S S Mo S S Mo S S Mo S S Mo S S Mo S S Mo S S Mo S S Mo S S Mo S S Mo S S Mo S S Mo S S Mo S S Mo S S Mo S S Mo S S Mo S S Mo S S Mo S F Bi O O Bi F F Bi O O Bi F F Bi O O Bi F F Bi O O Bi F F Bi O O Bi F F Bi O O Bi F F Bi O O Bi F F Bi O O Bi F F Bi O O Bi F", "substrate_atoms": 60, "positions_from_the_learned_potential_A": [[-4.77, 0.93, 6.59], [-4.77, 2.76, 8.15], [-4.77, 0.93, 9.7], [-6.36, 0.0, 12.73], [-6.36, 1.83, 14.29], [-6.36, 0.0, 15.84], [-6.36, 1.83, 18.94], [-4.77, 0.92, 20.49], [-6.36, 1.83, 22.05], [-4.77, 0.88, 25.06], [-4.77, 2.71, 26.61], [-4.77, 0.88, 28.16], [-1.59, 0.93, 6.59], [-1.59, 2.76, 8.15], [-1.59, 0.93, 9.7], [-3.18, 0.0, 12.73], [-3.18, 1.83, 14.29], [-3.18, 0.0, 15.84], [-3.18, 1.83, 18.94], [-1.59, 0.92, 20.49], [-3.18, 1.83, 22.05], [-1.59, 0.87, 25.05], [-1.59, 2.71, 26.6], [-1.59, 0.88, 28.16], [-3.18, 3.68, 6.59], [-3.18, 0.01, 8.15], [-3.18, 3.68, 9.7], [-4.77, 2.75, 12.73], [-4.77, -0.92, 14.29], [-4.77, 2.75, 15.84], [-4.77, -0.92, 18.94], [-3.18, 3.67, 20.49], [-4.77, -0.92, 22.05], [-3.18, 3.63, 25.05], [-3.18, -0.04, 26.61], [-3.17, 3.63, 28.15], [-6.36, -1.83, 6.59], [-6.36, 0.01, 8.15], [-6.36, -1.82, 9.7], [-0.0, 0.0, 12.73], [-0.0, 1.83, 14.29], [-7.94, -2.75, 15.84], [-0.0, 1.83, 18.94], [-6.36, -1.83, 20.49], [-7.94, -0.92, 22.05], [-6.35, -1.87, 25.05], [-6.35, -0.04, 26.61], [-6.35, -1.87, 28.16], [-0.0, 3.68, 6.59], [-0.0, 0.01, 8.15], [-0.0, 3.68, 9.7], [-1.59, 2.75, 12.73], [-1.59, 4.59, 14.29], [-1.59, 2.75, 15.84], [-1.59, 4.59, 18.94], [-0.0, 3.67, 20.49], [-1.59, 4.59, 22.05], [-7.94, 0.88, 25.05], [-7.94, 2.71, 26.61], [-0.0, 3.63, 28.15], [-4.24, 2.25, 47.17], [-2.1, 2.28, 46.32], [-3.24, 0.9, 45.04], [-3.24, 3.64, 45.04], [-4.66, 2.28, 43.79], [-1.71, 2.24, 42.9], [-4.52, 2.25, 41.11], [-1.87, 2.27, 40.25], [-3.2, 0.88, 38.99], [-3.2, 3.64, 38.99], [-4.52, 2.26, 37.73], [-1.88, 2.25, 36.87], [-4.37, 1.99, 35.1], [-1.97, 2.17, 34.19], [-3.23, 0.87, 32.9], [-3.23, 3.63, 32.96], [-4.67, 2.39, 31.63], [-1.67, 2.68, 30.82], [-1.59, -0.51, 47.17], [-7.39, 2.28, 46.32], [-0.59, 3.65, 45.04], [-0.59, 0.89, 45.04], [-2.01, -0.47, 43.79], [-7.0, 2.24, 42.9], [-1.87, -0.5, 41.11], [-7.16, 2.27, 40.25], [-0.55, 3.64, 38.99], [-0.55, 0.88, 38.99], [-1.87, -0.49, 37.73], [-7.17, 2.25, 36.87], [-1.76, -0.16, 35.07], [-7.27, 2.44, 34.17], [-0.58, 3.75, 32.95], [-0.57, 0.99, 32.87], [-2.03, -0.6, 31.63], [-6.94, 2.04, 30.84], [-6.89, -0.51, 47.17], [-4.74, -0.47, 46.32], [-5.88, -1.85, 45.04], [-5.88, 0.89, 45.04], [-7.3, -0.47, 43.79], [-4.35, -0.52, 42.9], [-7.17, -0.5, 41.11], [-4.52, -0.48, 40.25], [-5.84, -1.87, 38.99], [-5.85, 0.88, 38.99], [-7.17, -0.49, 37.73], [-4.53, -0.5, 36.87], [-7.09, -0.7, 35.09], [-4.6, -0.38, 34.18], [-5.87, -1.85, 32.9], [-5.88, 0.9, 32.95], [-7.31, -0.28, 31.64], [-4.34, -0.82, 30.83]], "relaxed_positions_A": [[-4.77, 0.93, 6.59], [-4.77, 2.76, 8.15], [-4.77, 0.93, 9.7], [-6.36, 0.0, 12.73], [-6.36, 1.83, 14.29], [-6.36, 0.0, 15.84], [-6.36, 1.83, 18.94], [-4.77, 0.92, 20.49], [-6.36, 1.83, 22.05], [-4.76, 0.89, 25.1], [-4.77, 2.72, 26.65], [-4.77, 0.89, 28.21], [-1.59, 0.93, 6.59], [-1.59, 2.76, 8.15], [-1.59, 0.93, 9.7], [-3.18, 0.0, 12.73], [-3.18, 1.83, 14.29], [-3.18, 0.0, 15.84], [-3.18, 1.83, 18.94], [-1.59, 0.92, 20.49], [-3.18, 1.83, 22.05], [-1.59, 0.88, 25.1], [-1.59, 2.71, 26.65], [-1.59, 0.88, 28.21], [-3.18, 3.68, 6.59], [-3.18, 0.01, 8.15], [-3.18, 3.68, 9.7], [-4.77, 2.75, 12.73], [-4.77, -0.92, 14.29], [-4.77, 2.75, 15.84], [-4.77, -0.92, 18.94], [-3.18, 3.67, 20.49], [-4.77, -0.92, 22.05], [-3.18, 3.64, 25.1], [-3.18, -0.04, 26.65], [-3.17, 3.63, 28.2], [-6.36, -1.83, 6.59], [-6.36, 0.01, 8.15], [-6.36, -1.82, 9.7], [0.0, 0.0, 12.73], [0.0, 1.83, 14.29], [-7.94, -2.75, 15.84], [0.0, 1.83, 18.94], [-6.36, -1.83, 20.49], [-7.94, -0.92, 22.05], [-6.35, -1.87, 25.1], [-6.35, -0.03, 26.65], [-6.35, -1.86, 28.21], [-0.0, 3.68, 6.59], [-0.0, 0.01, 8.15], [-0.0, 3.68, 9.7], [-1.59, 2.75, 12.73], [-1.59, 4.59, 14.29], [-1.59, 2.75, 15.84], [-1.59, 4.59, 18.94], [0.0, 3.67, 20.49], [-1.59, 4.59, 22.05], [-7.94, 0.88, 25.1], [-7.94, 2.72, 26.65], [-0.01, 3.63, 28.2], [-4.24, 2.27, 47.16], [-2.1, 2.31, 46.32], [-3.24, 0.93, 45.03], [-3.24, 3.67, 45.04], [-4.66, 2.31, 43.78], [-1.71, 2.26, 42.89], [-4.52, 2.28, 41.1], [-1.87, 2.3, 40.25], [-3.2, 0.91, 38.98], [-3.2, 3.66, 38.99], [-4.52, 2.29, 37.72], [-1.88, 2.28, 36.87], [-4.39, 2.02, 35.07], [-1.97, 2.19, 34.19], [-3.23, 0.88, 32.89], [-3.22, 3.64, 32.95], [-4.66, 2.39, 31.65], [-1.68, 2.66, 30.83], [-1.6, -0.48, 47.16], [-7.39, 2.31, 46.32], [-0.59, 3.68, 45.03], [-0.59, 0.92, 45.04], [-2.01, -0.44, 43.78], [-7.01, 2.26, 42.89], [-1.88, -0.47, 41.1], [-7.17, 2.3, 40.25], [-0.55, 3.66, 38.98], [-0.55, 0.91, 38.99], [-1.87, -0.46, 37.72], [-7.18, 2.28, 36.87], [-1.77, -0.17, 35.06], [-7.27, 2.43, 34.17], [-0.58, 3.75, 32.95], [-0.57, 0.99, 32.88], [-2.03, -0.58, 31.64], [-6.97, 2.05, 30.85], [-6.89, -0.48, 47.16], [-4.75, -0.44, 46.32], [-5.89, -1.83, 45.03], [-5.89, 0.92, 45.04], [-7.31, -0.44, 43.78], [-4.36, -0.49, 42.89], [-7.17, -0.47, 41.1], [-4.52, -0.46, 40.25], [-5.85, -1.84, 38.98], [-5.85, 0.91, 38.99], [-7.17, -0.46, 37.72], [-4.53, -0.47, 36.87], [-7.08, -0.66, 35.07], [-4.61, -0.38, 34.18], [-5.87, -1.85, 32.91], [-5.88, 0.9, 32.95], [-7.31, -0.29, 31.65], [-4.35, -0.79, 30.84]], "largest_force_eV_per_A": 0.069}, "notes_on_the_results": {"warnings": ["The comparison with measurements had no search of the whole zone, and took every spin–orbit shift from r²SCAN, so it doesn't test how the edges of BiOF are found here."]}, "run_times": ["structure search with the learned potential PET-MAD and D3 (114 atoms): 370 s on 16 vCPUs (AMD EPYC).", "r²SCAN+rVV10 potentials and edges of a bulk crystal in our DFT code, 2 runs (3 to 6 atoms): 4 to 9 s each on 16 vCPUs (AMD EPYC).", "HSE06 band edges of a bulk crystal in our DFT code, 2 runs (3 to 6 atoms): 6 to 17 s each on 16 vCPUs (AMD EPYC).", "r²SCAN+rVV10 relaxation of a slab in our DFT code, 3 runs (54 to 114 atoms): 19 to 282 s each on 16 vCPUs (AMD EPYC, Intel Xeon).", "r²SCAN+rVV10 single point of a slab in our DFT code, 3 runs (54 to 114 atoms): 32 to 232 s each on 16 vCPUs (AMD EPYC, Intel Xeon).", "HSE06 band edges of MoS₂, at listed points and over the zone, in our DFT code (3 atoms): 16 s on 16 vCPUs (AMD EPYC).", "HSE06 band edges of BiOF, at listed points and over the zone, in our DFT code (6 atoms): 12 s on 16 vCPUs (AMD EPYC).", "HSE06 band edges of BiOF over the zone, without and with spin–orbit coupling, each started from r²SCAN, in our DFT code (6 atoms): 38 s on 16 vCPUs (Intel Xeon)."]}